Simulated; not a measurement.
{"property": "binding of a point defect to a dislocation", "host": "Mo", "host_structure": "bcc", "dislocation": "1/2⟨111⟩ edge dislocation", "burgers_vector": "1/2⟨111⟩, 2.71 Å long", "line": "⟨112⟩", "glide_plane": "{110}", "defect": "Os in place of Mo", "series": ["Substitutes for Mo, and its vacancy, at the 1/2⟨111⟩ edge dislocation in Mo, by defect", "Os in place of Mo at the dislocations of Mo, by dislocation", "Substitutional Os at the 1/2⟨111⟩ edge dislocation in bcc elements, by host"], "definition": "The defect's energy in the perfect crystal less that at its best place found at the core, each over the same cell without it, so that a positive value means attraction. The defect is defined by the atoms added and removed, and may take any shape.", "cell": "A periodic cell of 609 atoms, 7.7 Å long along the line, has two straight dislocations of opposite sign. Each lies 24 Å from the nearest other, and the cell was strained to cancel its mean normal stresses across the line, which leaves shear stresses of up to 0.1 GPa. One dislocation takes the defect.", "method": "Plane-wave PAW DFT in our DFT code, at 0 K, with no vibrations or spin–orbit coupling. Every run has a cutoff of 330 eV (the middle of its fade, and below the program's default for many elements) and Gaussian smearing of 0.25 eV. PBEsol relaxed the structures, at its own lattice. The values in r²SCAN and RPBE are single points on those, scaled to each one's own volume. Each supercell's energy follows our DFT code's search for lower electronic states, magnetic ones included. The reference is a perfect supercell of 216 atoms with the same length along the line. Forces are under 0.02 eV/Å, with the atoms over 11 Å across the line from the defect held, on a 1×1×2 k-mesh that is shifted by a quarter step. Half-shifted meshes of 2×2×8 and 3×3×8 in the two cells, run from the same moments with no new search, change PBEsol's binding by -0.01 eV, which is added to each method's value. They also decide between places within 0.08 eV.", "search": "At the core the learned potential PET-MAD made 48 relaxations, from unlike sites and from random leaps. DFT relaxed 6 structures: the lowest of those and some sites picked for their strain or bonding. The perfect crystal was searched likewise, with 1 in DFT.", "known_errors": "This kind of calculation narrowly missed its check against measurements. r²SCAN gave 9 of 13 bindings within a factor of 1.5 (median error 18%), while H in Al, N in Fe, O in Ta and Ag in Al were 36 to 70% too weak. Differences between like cases had 13 of 16 signs right, but a median error of 53%, where 50% was allowed. That covers only the hosts Al, Fe, Ni, Cu, Ag, Ta and W. In a test with embedded-atom potentials, this cell bound a vacancy 6% more strongly in W and 2% more strongly in Fe than a cell over twice as wide. In 5 DFT repeats, a line at least half as long again changed the binding by 0.015 eV (3%) on average. In 11 random cases, a search twice as wide and from another seed changed none by over 0.03 eV (3%). On nine bindings in Al, Cu, Mo and W, eight of them in smaller cells, r²SCAN in VASP differed by 0.012 eV (2%) on average, and by at most 0.035 eV (9%). On 27 in Al, Nb and Ta it differed by 0.029 eV (4%) on average, and most for Fe, whose moments differed too: by 0.12 eV (14%) in Ta, and by 0.23 eV in Nb, where our DFT code found no binding. In 58 tests of r²SCAN, PBEsol and RPBE on small cells, these settings gave forces within 0.5% of those at 600 eV with the default cores.", "binding_energy_eV": {"PBEsol": 0.74, "r²SCAN": 0.79, "RPBE": 0.74}, "agreement": "All find attraction. They span 0.05 eV, or 7% of their mean size.", "by_place": {"about": "PBEsol's binding at each unlike place that it relaxed, on the relaxations' mesh, plus the finer meshes' change of the best place's binding. So the other rows can be 0.1 eV off.", "columns": ["x from the core's middle (Å)", "y", "the clean site's volume (% over the crystal's)", "nearest atoms", "binding (eV)"], "rows": [[-0.2, -0.7, -3.3, "12 Mo at 2.47–3.01 Å", 0.74], [0.7, -0.7, -3.4, "12 Mo at 2.46–3.02 Å", 0.7], [-1.9, -0.6, -2.7, "11 Mo at 2.45–3.00 Å", 0.55], [-0.2, -2.9, -4.9, "14 Mo at 2.60–3.10 Å", 0.18], [0.4, 1.8, 15.5, "9 Mo at 2.58–3.15 Å", 0.18], [-4.7, -13.9, 0.0, "14 Mo at 2.71–3.12 Å", -0.01, "between the dislocations"]]}, "structures_in_PBEsol": {"about": "Of the main states. Atoms are given in Å from the guest, with z along the line, and at the core y normal to {110}. The crystal's nearest neighbours are 2.71 Å apart. A Löwdin charge depends on its basis, and suits only a comparison of the two places.", "clean_core": {"atoms_unlike_the_crystal's_by_common_neighbour_analysis_in_7.67_ang_of_line": {"other": 12}}, "at_the_core": {"ang_from_the_core's_middle": 0.7, "side": "the extra half-plane's (compressed)", "clean_site's_Voronoi_volume_percent_over_the_crystal's": -3.3, "nearest_atoms": "12 Mo at 2.47–3.01 Å", "ang_off_its_site": 0.06, "host_atoms_that_moved_over_0.3_bonds": 0, "Lowdin_charge_e": 0.19, "moment_added_to_the_cell_muB": 0.0, "atoms": ["Os 0.00 0.00 0.00", "Mo 2.46 0.18 0.07", "Mo -2.47 0.20 -0.07", "Mo -0.87 -2.15 1.28", "Mo 0.86 -2.16 -1.28", "Mo -0.81 0.07 -2.61", "Mo 0.81 0.06 2.61", "Mo 0.61 2.38 1.28", "Mo -0.66 2.38 -1.27", "Mo 1.62 0.11 -2.45", "Mo -1.62 0.12 2.46", "Mo -1.72 -2.11 -1.28", "Mo 1.71 -2.12 1.28", "Mo 2.71 2.49 -1.22", "Mo -2.74 2.51 1.23"]}, "in_the_perfect_crystal": {"nearest_atoms": "14 Mo at 2.72–3.10 Å", "ang_off_its_site": 0.0, "host_atoms_that_moved_over_0.3_bonds": 0, "Lowdin_charge_e": 0.2, "moment_added_to_the_cell_muB": 0.0, "atoms": ["Os 0.00 0.00 0.00", "Mo 2.72 0.00 0.00", "Mo 0.91 -2.22 -1.29", "Mo -0.91 -2.22 1.28", "Mo -2.72 0.00 0.00", "Mo -0.91 2.22 1.28", "Mo 0.91 2.23 -1.29", "Mo 0.91 0.00 2.57", "Mo -0.91 0.00 -2.57", "Mo -1.80 0.00 2.52", "Mo 1.79 0.00 -2.52", "Mo 1.79 -2.19 1.27", "Mo -1.79 2.19 -1.27", "Mo -1.79 -2.19 -1.27", "Mo 1.79 2.19 1.27"]}}, "run_times": ["PBEsol relaxation of the host alone in the dipole's cell, with a search for lower electronic states, in our DFT code (609 atoms): 185 s on one H200.", "a search of a defect's sites and shapes, with the learned potential PET-MAD, 2 runs (216 to 609 atoms): 78 to 184 s each on 16 vCPUs (AMD EPYC).", "PBEsol relaxation of the defect in the dipole's cell, with a search for lower electronic states, in our DFT code, 6 runs (609 atoms): 159 to 169 s each on one H200.", "PBEsol single point of the host alone in the dipole's cell, on a finer mesh, in our DFT code (609 atoms): 98 s on one H100.", "PBEsol single point of the defect in the dipole's cell, on a finer mesh, in our DFT code, 2 runs (609 atoms): 83 to 84 s each on one H200.", "r²SCAN single point of the defect in the dipole's cell, with a search for lower electronic states, in our DFT code (609 atoms): 345 s on one H200.", "r²SCAN single point of the host alone in the dipole's cell, with a search for lower electronic states, in our DFT code (609 atoms): 339 s on one H100.", "RPBE single point of the defect in the dipole's cell, with a search for lower electronic states, in our DFT code (609 atoms): 144 s on one H200.", "RPBE single point of the host alone in the dipole's cell, with a search for lower electronic states, in our DFT code (609 atoms): 151 s on one H200.", "PBEsol relaxation of the host alone in the perfect supercell, with a search for lower electronic states, in our DFT code (216 atoms): 730 s on 16 vCPUs (AMD EPYC).", "PBEsol relaxation of the defect in the perfect supercell, with a search for lower electronic states, in our DFT code (216 atoms): 1,630 s on 16 vCPUs (AMD EPYC).", "PBEsol single point of the host alone in the perfect supercell, on a finer mesh, in our DFT code (216 atoms): 25 s on one H200.", "PBEsol single point of the defect in the perfect supercell, on a finer mesh, in our DFT code (216 atoms): 26 s on one H200.", "r²SCAN single point of the defect in the perfect supercell, with a search for lower electronic states, in our DFT code (216 atoms): 2,388 s on 16 vCPUs (Intel Xeon).", "r²SCAN single point of the host alone in the perfect supercell, with a search for lower electronic states, in our DFT code (216 atoms): 1,361 s on 16 vCPUs (AMD EPYC).", "RPBE single point of the defect in the perfect supercell, with a search for lower electronic states, in our DFT code (216 atoms): 863 s on 16 vCPUs (AMD EPYC).", "RPBE single point of the host alone in the perfect supercell, with a search for lower electronic states, in our DFT code (216 atoms): 723 s on 16 vCPUs (AMD EPYC)."]}